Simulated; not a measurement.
{"formula": "GdY3S6", "space_group": "P2_1/m", "property": "Bader charges", "method": {"name": "r²SCAN, with Bader's analysis of the density", "program": "our DFT code", "known_error": "In our tests on over 100 crystals, our DFT code's and VASP's mean charges of an element differed by 0.01 e in the median, and by about 0.3 e at most, in perchlorates, where our DFT code's match a calculation with all the electrons."}, "notes": ["Sites are numbered by element in the order of the structure's list, and are given only where an element's atoms differ by 0.05 e or more.", "A Bader charge is not an oxidation state: in a salt it's usually smaller, and in an alloy it also counts how the atoms share the space.", "Our own script averages the atoms' charges, and gives any maximum of the density on a bond between two like atoms of a non-metal or metalloid to those atoms.", "The remaining notes are on the crystal's structure and ground state.", "The gap in r²SCAN is typically 20 to 30% too narrow, by our tests.", "r²SCAN can choose the wrong magnetic order, or give one to a crystal that really has none."], "caution": "The crystal's structure or ground state is in some doubt; see the notes after the results.", "values": {"mean_charges_e": {"Gd": 1.96, "Y": 2.04, "S": -1.35}, "charges_of_unlike_sites_e": {"S1": -1.31, "S2": -1.38, "S3": -1.33, "S4": -1.36, "S5": -1.32, "S6": -1.37}, "mean_basin_volumes_Å3": {"Gd": 16.9, "Y": 14.4, "S": 29.0}}, "structure": {"cell": {"a": 11.037, "b": 3.96, "c": 11.304, "beta": 108.68}, "sites": [["Gd", "2e", 0.0455, 0.25, 0.1911], ["Y", "2e", 0.1611, 0.25, 0.5845], ["Y", "2e", 0.4348, 0.25, 0.3317], ["Y", "2e", 0.682, 0.25, 0.0031], ["S", "2e", 0.112, 0.25, 0.9622], ["S", "2e", 0.3975, 0.25, 0.5623], ["S", "2e", 0.4771, 0.25, 0.1124], ["S", "2e", 0.7428, 0.25, 0.7756], ["S", "2e", 0.8081, 0.25, 0.2509], ["S", "2e", 0.9183, 0.25, 0.5972]], "relaxed_in": "r²SCAN", "starting_structure": "a guess, made by putting other elements into another crystal's structure, and relaxing or resizing it with learned potentials"}, "ground_state": {"method": "r²SCAN", "program": "our DFT code", "energy_above_hull_meV_per_atom": 3, "magnetic_order": "ferromagnetic", "kind_of_order_is_decided_in_this_method": false}, "notes_on_the_results": {"notes": ["The remaining notes are on the crystal's structure and ground state.", "The magnetic order is undecided, since the lowest states are too close to rank with confidence."]}, "run_times": {"this_property": ["Our DFT code, r²SCAN single point with Bader charges (20 atoms, 100 k-points, spin-polarised): 30 s on 16 vCPUs (AMD EPYC)."]}}